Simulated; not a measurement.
{"material": "P4₃2₁2 ZnP₂(001) on P4₂/nmc HfO₂(001)", "family": "junctions of semiconductors and insulators", "design": {"substrate": "HfO2 P4_2/nmc", "film": "ZnP2", "fit": 1}, "method": "One abrupt interface between two stoichiometric slabs in vacuum, at 0 K, with the film strained to the substrate. Indices are on the axes of each space group's standard setting. Each crystal was relaxed beforehand in r²SCAN+rVV10 in VASP. The learned potential PET-MAD ranked its faces and endings, and with D3 chose the arrangement, and but for magnetic metals and some other magnets set the film's thinning and inner displacements and each slab's far face, which DFT holds as they are. r²SCAN+rVV10 in our DFT code (PAW, 480 eV, dipole correction) relaxed up to 6 Å on each side of the interface, and the same atoms of each slab alone, for up to three pairs of endings. The values are those of the pair with the highest work of separation less the cost of its two cuts, which is the potential's less what the bare slabs gain in DFT. Band edges are those of the unstrained bulk crystals in HSE06, plus any spin–orbit shift from r²SCAN in VASP, lined up by the atoms' potentials in each slab's middle, and followed to the interface along any field there.", "check_against_measurements": {"summary": "The valence offsets were compared with published measurements on 103 pairs, whatever face was measured, and the conduction offsets on 40, many of them derived from measured gaps. They were 0.91 and 0.93 eV off (root mean square). Half of the valence offsets were within 0.38 eV, but 19 missed by over 1 eV, and the worst by 3.9 eV. Sorted afterwards, those with a face that is said to be made neutral by a partly filled plane, or with a warning of a field, did no better than predicting no change, and those with a gap of over 6 eV were about 1.2 eV off. The work and the dipole are unchecked. About a fifth of the library was added after this comparison: most of its magnets, ordered alloys and semimetals, every crystal of over 24 atoms, and those with Pr, Nd or a noble gas.", "properties": {"valence offset": {"bar": "missed, with a mean error in a change of 0.92 eV, against a bar of 0.35 and 1.76 for predicting no change", "least_change_taken_as_resolved": "0.95 eV"}, "conduction offset": {"bar": "missed, with a mean error in a change of 0.70 eV, against a bar of 0.35 and 1.42 for predicting no change", "least_change_taken_as_resolved": "0.95 eV"}}}, "warnings": ["Nothing tests how far the two crystals would react in time, or whether this interface could be grown. Other faces, endings or oxygen contents can give very different values."], "substrate": {"formula": "HfO2", "space_group": "P4_2/nmc", "lattice_lengths_A": [3.564, 3.564, 5.152], "face": "(001)", "cells_in_the_ending": 1, "outer_planes_before_relaxing": "O, Hf at 1.0 Å, O at 2.1 Å, O at 2.6 Å", "on_the_relaxed_bare_face": "each element's outermost atom lies at a depth of 0.0 Å for O and 0.9 Å for Hf", "hse06_gap_eV": 6.3, "r2scan_rvv10_gap_without_spin_orbit_coupling_eV": 5.16, "spin_orbit_coupling_included": true, "bare_ionisation_energy_eV": 9.08, "bare_electron_affinity_eV": 2.77}, "film": {"formula": "ZnP2", "space_group": "P4_32_12", "lattice_lengths_A": [5.037, 5.037, 18.366], "face": "(001)", "cells_in_the_ending": 1, "outer_planes_before_relaxing": "ZnP, P₂ at 1.4 Å, ZnP at 2.7 Å", "on_the_relaxed_bare_face": "each element's outermost atom lies at a depth of 0.0 Å for P and 0.4 Å for Zn", "note": "The lattice lengths are the unstrained crystal's, and the bare levels the strained film's.", "hse06_gap_eV": 2.12, "r2scan_rvv10_gap_without_spin_orbit_coupling_eV": 1.59, "spin_orbit_coupling_included": true, "bare_ionisation_energy_eV": 5.39, "bare_electron_affinity_eV": 3.26}, "fit": "1 cell of ZnP₂(001) on 2 of HfO₂(001), with [010] along [110], in 25.4 Å² and 66 atoms; the film is strained by +0.1% and +0.1% in the plane and +0.0% along its normal", "values": {"valence_offset_eV": 3.23, "conduction_offset_eV": -0.95, "work_of_separation_J_per_m2": 0.91, "shortest_distance_across_A": 2.05, "interface_dipole_eV": -0.46, "alignment": "straddling (type I), with the lower conduction edge in ZnP₂ and the higher valence edge in ZnP₂"}, "standard_errors": {}, "definitions": {"valence_offset_eV": "The film's valence edge less the substrate's.", "conduction_offset_eV": "The film's conduction edge less the substrate's.", "work_of_separation_J_per_m2": "The energy to part the interface into two relaxed slabs, with the film still strained.", "shortest_distance_across_A": "The shortest distance between an atom of the substrate and one of the film.", "interface_dipole_eV": "How far joining raises the film's levels against the substrate's, from where a common vacuum level puts them."}, "search": ["the learned potential PET-MAD, with D3's dispersion, relaxed 32 placings, and has a work of separation of 0.99 J/m² for this one", "HfO₂ ends, before relaxing and in one cell of its face, in O, Hf at 1.0 Å, O at 2.1 Å, O at 2.6 Å", "ZnP₂ ends, before relaxing and in one cell of its face, in ZnP, P₂ at 1.4 Å, ZnP at 2.7 Å", "ZnP₂ is chiral, and the search may have laid it in either hand"], "other_endings": [], "bonding": "shortest distance across 2.05 Å (Zn–O, the film's atom first); contacts within 1.17 times their covalent radii and 0.7 Å of both atoms' shortest: Zn–O 3.9 per nm² at 2.05 Å, P–Hf 3.9 per nm² at 2.78 Å", "structure": {"cell_A": [[3.564, 3.564, 0.0], [-3.564, 3.564, 0.0], [0.0, 0.0, 50.4]], "symbols": "O Hf O O Hf O O Hf O O Hf O O Hf O O Hf O O Hf O O Hf O O Hf O O Hf O O Hf O O Hf O O Hf O O Hf O Zn P P P P Zn Zn P P P P Zn Zn P P P P Zn Zn P P P P Zn", "substrate_atoms": 42, "positions_from_the_learned_potential_A": [[-1.81, 3.57, 7.22], [1.76, 1.79, 8.16], [-0.02, 1.79, 9.09], [-1.8, 3.57, 9.83], [3.54, 3.56, 10.8], [-0.0, 1.78, 11.8], [-1.78, 3.56, 12.39], [1.78, 1.78, 13.41], [0.0, 1.78, 14.45], [-1.78, 3.56, 14.95], [0.0, 0.0, 15.98], [0.0, 1.78, 17.02], [-1.78, 3.56, 17.52], [1.78, 1.78, 18.56], [-0.02, 1.74, 19.64], [-1.68, 3.71, 20.2], [0.03, 7.1, 21.05], [-0.46, 1.59, 22.21], [-1.89, 3.68, 22.98], [1.46, 1.64, 24.24], [-0.53, 1.66, 24.97], [1.76, 3.57, 7.22], [1.76, 5.35, 8.16], [-0.02, 5.36, 9.09], [1.76, 3.57, 9.83], [-0.02, 3.56, 10.8], [-0.0, 5.35, 11.8], [1.78, 3.56, 12.39], [-1.78, 1.78, 13.41], [-0.0, 5.35, 14.45], [1.78, 3.56, 14.95], [0.0, 3.56, 15.98], [-0.0, 5.35, 17.02], [1.78, 3.56, 17.52], [-1.78, 1.78, 18.56], [0.02, 5.65, 19.48], [1.67, 3.56, 20.26], [-0.03, 3.39, 21.34], [0.1, 5.33, 22.02], [1.28, 3.3, 23.16], [1.47, 5.28, 23.64], [-0.18, 5.51, 24.72], [1.87, 2.06, 42.77], [1.9, 4.35, 43.18], [0.02, 1.05, 41.84], [0.19, 4.68, 41.79], [0.63, 6.44, 40.59], [-0.57, 2.88, 40.45], [-0.56, 6.35, 38.59], [0.62, 2.79, 38.44], [0.14, 4.53, 37.24], [0.09, 1.03, 37.21], [1.9, 5.06, 36.02], [-1.66, 3.88, 35.86], [2.03, 3.87, 34.0], [-1.54, 5.05, 33.85], [0.28, 1.02, 32.65], [0.22, 4.53, 32.62], [-0.26, 2.79, 31.43], [-2.64, 2.76, 31.27], [0.93, 2.91, 29.41], [-0.26, 6.37, 29.28], [0.23, 4.69, 27.98], [0.31, 1.04, 28.15], [-1.62, 4.23, 26.84], [-1.38, 1.87, 26.78]], "relaxed_positions_A": [[-1.81, 3.57, 7.22], [1.76, 1.79, 8.16], [-0.02, 1.79, 9.09], [-1.8, 3.57, 9.83], [3.54, 3.56, 10.8], [-0.0, 1.78, 11.8], [-1.78, 3.56, 12.39], [1.78, 1.78, 13.41], [0.0, 1.78, 14.45], [-1.78, 3.56, 14.95], [0.0, 0.0, 15.98], [0.0, 1.78, 17.02], [-1.78, 3.56, 17.52], [1.78, 1.78, 18.56], [-0.02, 1.72, 19.62], [-1.67, 3.7, 20.19], [0.03, 7.1, 21.04], [-0.47, 1.58, 22.19], [-1.88, 3.68, 22.96], [1.45, 1.64, 24.24], [-0.53, 1.66, 24.94], [1.76, 3.57, 7.22], [1.76, 5.35, 8.16], [-0.02, 5.36, 9.09], [1.76, 3.57, 9.83], [-0.02, 3.56, 10.8], [-0.0, 5.35, 11.8], [1.78, 3.56, 12.39], [-1.78, 1.78, 13.41], [0.0, 5.35, 14.45], [1.78, 3.56, 14.95], [0.0, 3.56, 15.98], [0.0, 5.35, 17.02], [1.78, 3.56, 17.52], [-1.78, 1.78, 18.56], [0.02, 5.65, 19.46], [1.66, 3.55, 20.24], [-0.03, 3.39, 21.36], [0.11, 5.33, 21.99], [1.26, 3.31, 23.15], [1.47, 5.29, 23.65], [-0.2, 5.55, 24.67], [1.86, 2.03, 42.79], [1.9, 4.32, 43.2], [0.02, 1.03, 41.85], [0.19, 4.66, 41.8], [0.63, 6.42, 40.6], [-0.57, 2.86, 40.46], [-0.56, 6.33, 38.61], [0.62, 2.77, 38.45], [0.14, 4.51, 37.26], [0.09, 1.01, 37.22], [1.9, 5.04, 36.03], [-1.66, 3.86, 35.87], [2.03, 3.85, 34.01], [-1.55, 5.03, 33.86], [0.28, 0.99, 32.66], [0.22, 4.51, 32.63], [-0.25, 2.76, 31.43], [-2.63, 2.74, 31.28], [0.93, 2.9, 29.41], [-0.24, 6.37, 29.27], [0.21, 4.68, 27.96], [0.28, 1.04, 28.14], [-1.65, 4.25, 26.81], [-1.41, 1.87, 26.77]], "largest_force_eV_per_A": 0.009}, "run_times": ["structure search with the learned potential PET-MAD and D3 (66 atoms): 232 s on 16 vCPUs (AMD EPYC).", "r²SCAN+rVV10 potentials and edges of a bulk crystal in our DFT code, 2 runs (6 to 24 atoms): 4 to 7 s each on 16 vCPUs (AMD EPYC).", "HSE06 band edges of a bulk crystal in our DFT code (6 atoms): 7 s on 16 vCPUs (AMD EPYC).", "HSE06 band edges of a bulk crystal in our DFT code (24 atoms): 18 s on 60 vCPUs (AMD EPYC).", "r²SCAN+rVV10 relaxation of a slab in our DFT code, 3 runs (24 to 66 atoms): 41 to 366 s each on 16 vCPUs (AMD EPYC, Intel Xeon).", "r²SCAN+rVV10 single point of a slab in our DFT code, 3 runs (24 to 66 atoms): 19 to 47 s each on 16 vCPUs (AMD EPYC, Intel Xeon)."]}